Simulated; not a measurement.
{"formula": "La2Ru3IrGe4", "space_group": "P-4m2", "property": "orbital make-up of the electronic states", "method": {"name": "r²SCAN, with Löwdin's projections of the states", "program": "our DFT code", "known_error": "In our tests on 61 crystals, our DFT code and VASP agreed within 0.05 eV on a centre and 1 point on a share nine times in ten, but another choice of orbitals often changes a share by 10 to 60% of itself, and typically moves a centre by 0.1 eV, or by 0.3 for an early metal's d and 0.7 for a metal's p."}, "notes": ["Our DFT code projects the states on free atoms' orbitals, made orthogonal by Löwdin's method, and our own script averages over energy, so counts and shares are approximate.", "A shell's centre is the mean energy of the middle 80% of its filled states, over all its element's atoms, and its marks are the means around their 10% and 90% points. Its count includes its share of the bonds, so a formally empty shell has one too.", "Energies are from the Fermi level, and states are counted down to −12 eV, or −17 for La 5d, Ge 4s and Ge 4p. A shell may have gaps between its marks, so its centre is a mean and needn't be a level. Weight in a distant band can pull a mark far out, and the centre too.", "Densities of states are of both spins, and are converged to about 5%, except beside narrow peaks and in dips. Those at the Fermi level are averaged over about 0.1 eV, so beside a steep edge they take in its tail.", "The rest of the states lies in shells that aren't named, such as most elements' outer s, or in no orbital, as between the atoms. Most metals' empty p shells aren't projected on, so their neighbours' counts and shares take in part of that weight.", "The d shell of La is wide enough to take in part of the neighbours' states, so its weight in the filled states and at the Fermi level can be too high.", "The f shell of La is empty in the free atom, so its count is mixed in from other states, and its weight in the filled states and at the Fermi level depends much on the projection.", "These states are calculated without spin–orbit coupling, which would split Ir 5d."], "values": {"filled_shells": {"La 5d": {"electrons_per_atom": 2.0, "centre_eV": -2.8, "lower_mark_eV": -7.9, "upper_mark_eV": -0.4}, "La 4f": {"electrons_per_atom": 0.2, "centre_eV": -1.96, "lower_mark_eV": -5.1, "upper_mark_eV": -0.3}, "Ru 4d": {"electrons_per_atom": 7.5, "centre_eV": -2.29, "lower_mark_eV": -4.7, "upper_mark_eV": -0.8}, "Ir 5d": {"electrons_per_atom": 8.0, "centre_eV": -3.16, "lower_mark_eV": -5.3, "upper_mark_eV": -1.3}, "Ge 4s": {"electrons_per_atom": 1.3, "centre_eV": -9.33, "lower_mark_eV": -10.4, "upper_mark_eV": -5.3}, "Ge 4p": {"electrons_per_atom": 2.7, "centre_eV": -3.55, "lower_mark_eV": -5.9, "upper_mark_eV": -1.3}}, "states_at_the_fermi_level_per_eV_per_atom": 0.4, "mean_states_per_eV_per_atom_in_ranges_from_the_fermi_level": {"−1.5 to 0 eV": 0.77, "−0.3 to 0 eV": 0.4, "0 to 0.3 eV": 0.44, "0 to 1.5 eV": 0.53}, "shares_at_the_fermi_level_percent": {"Ru 4d": 34, "La 5d": 28, "Ge 4p": 18, "Ir 5d": 6, "La 4f": 3, "Ge 4s": 3, "the rest": 8}, "states_at_the_fermi_level_per_eV_per_atom_of_its_element": {"La 5d": 0.56, "La 4f": 0.068, "Ru 4d": 0.46, "Ir 5d": 0.25, "Ge 4s": 0.027, "Ge 4p": 0.19}}, "structure": {"cell": {"a": 4.281, "c": 10.26}, "sites": [["La", "2g", 0, 0.5, 0.2465], ["Ru", "1a", 0, 0, 0], ["Ru", "1b", 0.5, 0.5, 0], ["Ru", "1c", 0.5, 0.5, 0.5], ["Ir", "1d", 0, 0, 0.5], ["Ge", "2g", 0, 0.5, 0.6179], ["Ge", "2g", 0, 0.5, 0.8873]], "relaxed_in": "r²SCAN", "starting_structure": "a guess, made by putting other elements into another crystal's structure, and relaxing or resizing it with learned potentials"}, "ground_state": {"method": "r²SCAN", "program": "our DFT code", "energy_above_hull_meV_per_atom": 0, "magnetic_order": "none"}, "notes_on_the_results": {"notes": ["Within 1.5 eV of the Fermi level the density of states, per eV and atom and averaged over about 0.1 eV, is highest (1.27) at −1.40 eV. Within 1.5 eV of the Fermi level it is lowest (0.27) at +0.50 eV."]}, "run_times": {"this_property": ["Our DFT code, r²SCAN single point with density of states (10 atoms, 256 k-points, 1,575-point k-mesh for the density of states): 34 s on 16 vCPUs (AMD EPYC)."]}}